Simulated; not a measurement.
{"formula": "Ba2ZnSn2", "space_group": "C2/m", "property": "plasma frequency and Fermi velocity", "method": {"name": "r²SCAN", "program": "The DFT code and BoltzTraP2 26.3.1", "known_error": "In our tests on 28 metals, its plasma frequencies missed the measured ones by 13% in the median and were mostly too high, most of all in the magnets Fe and FeSn, at 1.7 and 2.6 times the measured."}, "notes": ["BoltzTraP2 interpolated the bands from 516 irreducible k-points. The sums over the Fermi surface are at 300 K, without spin–orbit coupling. The plasma frequency is Drude's, unscreened. All electrons are taken to have one mean free path λ, which isn't calculated. Correlations that make electrons heavier are left out."], "caution": "Some of these results are doubtful; see the notes after them.", "structure": {"cell": {"a": 12.018, "b": 5.205, "c": 12.252, "beta": 119.75}, "sites": [["Ba", "4i", 0.0129, 0, 0.3334], ["Ba", "4i", 0.1863, 0, 0.1072], ["Zn", "4i", 0.2821, 0, 0.6448], ["Sn", "4i", 0.3553, 0, 0.4474], ["Sn", "4i", 0.4917, 0, 0.1194]], "relaxed_in": "r²SCAN", "starting_structure": "a guess, made by putting other elements into a known structure and scaling its cell"}, "values": {"plasma_frequency_eV": 0.94, "rms_fermi_velocity_1e5_m_per_s": 4.75, "resistivity_times_mean_free_path_1e-16_ohm_m2": 280, "lowest_plasma_frequency_eV": 0.71, "highest_plasma_frequency_eV": 1.22, "resistivity_times_mean_free_path_along_best_axis_1e-16_ohm_m2": 174, "resistivity_times_mean_free_path_along_worst_axis_1e-16_ohm_m2": 452}, "ground_state": {"method": "r²SCAN", "program": "dft", "energy_above_hull_meV_per_atom": 51, "magnetic_order": "none"}, "notes_on_the_results": {"notes": ["The plasma frequency is 1.22 eV along b, 0.79 normal to the ab plane and 0.71 along a, with a root mean square of 0.94. On their own k-mesh, these sums have 0.050 states per eV and atom at the Fermi level.", "The resistivity times λ is 174 × 10⁻¹⁶ Ω m² along b, 366 at 7° from the normal to the ab plane and 452 at 7° from a, with a harmonic mean of 280.", "In this method it has few carriers, whose number rests on a slight overlap of the bands, so these figures are only rough."]}, "run_times": {"this_property": ["r²SCAN single point with band energies, 5 runs (10 atoms, 128 k-points): from 11 s (bands at 69 k-points) to 26 s (bands at 516 k-points) on 16 vCPUs (AMD EPYC), summing to 97 s.", "BoltzTraP2, band interpolation and Boltzmann transport, 3 runs (10 atoms, 5 bands): from 2 s (69 irreducible k-points) to 3 s (516 irreducible k-points) on 4 vCPUs (AMD EPYC), summing to 8 s.", "Together these used 26 vCPU-minutes."]}}